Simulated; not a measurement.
{"subject": "The ideal tensile strength of the Σ5 (310)[001] symmetric tilt boundary of Cu (fcc), with Se in place of Cu", "series": ["Tensile strength of the Σ5 (310)[001] symmetric tilt boundary of Cu (fcc) with guests, at 4.9 atoms per nm²", "Tensile strength of grain boundaries of Cu (fcc) with Se"], "method": "Plane-wave PAW DFT in VASP 6.6.1 (our patched build, which its runs name), at 0 K, without vibrations or spin–orbit coupling. A periodic bicrystal is stretched along its boundaries' normal, with its width held at the bulk's and no shear strain, and its atoms are relaxed at each step. The strength is the highest normal stress on that path. r²SCAN, PBEsol and RPBE each have a path of their own, on their own lattice and with their own random shaking. The cell is too small for a crack or a dislocation to start locally, so this is an ideal strength, far above a real one. The cell has 40 sites, is 3.6 Å across at its narrowest, and has two equivalent boundaries about 12 Å apart. Their starting form was proposed by a search on potentials, relaxed by DFT in our DFT code, and scaled to VASP's lattice. Strains count from that clean cell's height. Each boundary has one Se atom for every 0.20 nm², started at the site that was lowest for it in a wider cell, though another may be lower at this coverage. Whether so much would gather there isn't tested. A large guest's path starts compressed, and that of a small one on a site may start stretched. The clean boundary is pulled in the same cell, which may be wider than its smallest repeat, and so weaker. The steps are of 3% strain, until the stress has fallen by a fifth, or for three steps after its highest. A bicrystal goes on past such a fall while it has slid more than it has opened, and for up to six steps after its highest while its stress is rising again. Two more, of 1.5% and 0.75%, then start from the highest point so far, and from any earlier peak that it fell a fifth from. Each step's start is shaken by 0.02 Å, and relaxed without symmetry, by an optimiser of ours, to 0.008 eV/Å, or until its stress is 30% under the highest. So a stress that is marked as not fully relaxed shows only where we stopped, and might have fallen to nothing. No test for saddles follows, and the highest point usually lies slightly past an instability. The datasets are Cu and Se, the cutoff is 450 eV, and the Gaussian smearing is 0.15 eV. The bicrystal's mesh is 8×5×1. Stresses are corrected for the basis's own (Pulay) stress, which was found from the bulk's energies, and is +0.9 GPa in r²SCAN. The k-points that are listed for the lattice's runs are counted before the crystal's symmetry reduced them. The paths have no spin.", "known_errors": "In our tests, other shaking and a finer k-mesh changed 15 strengths of six boundaries by a median 2%, but one by over 10% (Cu with Bi), and moved Cu's stresses before the peak by up to 9% of its strength, and Al's by about 5%. Merely rerunning an Ir boundary that rearranges changed its strength by up to 12%. Doubling the cell's narrow side lowered the strength of Mo's Σ5 (310) by 11%, and made the Σ3 (111) of Mo and W give way sooner too, but didn't change that of NiAl's Σ5 (310). A second code, our DFT code, with the unstretched cell's height and shear relaxed, gave seven r²SCAN strengths from 5% lower to 0.5% higher. ", "lab_check": "This sort passed its lab check, of the sign of a guest's effect in metals, but with no margin. By the median of two or three boundaries, r²SCAN had the right sign for 36 of 37 pairs of guest and metal that mechanical tests find embrittled, and for 4 of 6 that they find strengthened. Three of those six changes are within 2% of zero, and it wrongly has Th weaken Ir by about 30%. Two more pairs had too few values. Most of the measurements are loose, and the strengths' sizes are unchecked.", "the_clean_boundary": {"strain_percent_and_stress_GPa": {"r²SCAN": [[0.0, 1.0], [3.0, 5.9], [6.0, 10.0], [9.0, 12.5], [12.0, 15.1], [15.0, 17.3], [15.75, 17.5], [16.5, 10.7, "not fully relaxed"], [18.0, 11.9, "not fully relaxed"], [21.0, 11.5, "not fully relaxed"], [24.0, 10.8, "not fully relaxed"]], "PBEsol": [[0.0, 0.9], [3.0, 6.2], [6.0, 10.4], [9.0, 13.7], [12.0, 16.0], [15.0, 18.0], [16.5, 18.6], [17.25, 11.4, "not fully relaxed"], [18.0, 12.5, "not fully relaxed"]], "RPBE": [[0.0, 0.6], [3.0, 4.5], [6.0, 7.5], [9.0, 9.6], [12.0, 11.4], [15.0, 12.7], [15.75, 12.6], [16.5, 8.4, "not fully relaxed"], [18.0, 8.3, "not fully relaxed"]]}, "strength_GPa": {"r²SCAN": 17.5, "PBEsol": 18.6, "RPBE": 12.7}, "r²SCAN_at_the_highest_stress": {"mean_sideways_stress_GPa": 12.2, "shear_stress_on_the_plane_GPa": 0.0}, "r²SCAN_structures": {"most_stretched_bond": {"atoms": "Cu–Cu", "length_A": {"at_0_percent": 2.89, "at_the_highest_stress": 4.15}, "its_nearer_atom_from_a_boundary_A": 0.0}, "roomiest_hole": {"at_0_percent": {"radius_to_the_nearest_nucleus_A": 2.0, "that_atom's_first_distance_from_a_boundary_A": 2}, "at_the_highest_stress": {"radius_to_the_nearest_nucleus_A": 2.2, "that_atom's_first_distance_from_a_boundary_A": 1}, "at_24_percent_not_fully_relaxed": {"radius_to_the_nearest_nucleus_A": 3.0, "that_atom's_first_distance_from_a_boundary_A": 2}}, "largest_sideways_slip_between_neighbours_A": {"at_the_highest_stress": 0.2, "at_24_percent_not_fully_relaxed": 2.2}}}, "the_boundary_with_Se": {"strain_percent_and_stress_GPa": {"r²SCAN": [[0.0, -4.3], [3.0, 1.3], [6.0, 5.9], [9.0, 9.2], [10.5, 10.3], [11.25, 10.7], [12.0, 6.2, "not fully relaxed"]], "PBEsol": [[0.0, -3.9], [3.0, 2.0], [6.0, 6.7], [9.0, 10.2], [12.0, 12.5], [12.75, 12.4], [13.5, 8.5, "not fully relaxed"], [15.0, 7.5, "not fully relaxed"]], "RPBE": [[0.0, -3.1], [3.0, 1.3], [6.0, 4.8], [9.0, 7.2], [10.5, 7.8], [11.25, 4.6, "not fully relaxed"], [12.0, 4.9, "not fully relaxed"], [15.0, 5.1, "not fully relaxed"], [18.0, 4.9, "not fully relaxed"]]}, "strength_GPa": {"r²SCAN": 10.7, "PBEsol": 12.5, "RPBE": 7.8}, "r²SCAN_at_the_highest_stress": {"mean_sideways_stress_GPa": 6.3, "shear_stress_on_the_plane_GPa": 0.0}, "r²SCAN_structures": {"most_stretched_bond": {"atoms": "Cu–Cu", "length_A": {"at_0_percent": 2.77, "at_the_highest_stress": 3.3}, "its_nearer_atom_from_a_boundary_A": 0.3}, "roomiest_hole": {"at_0_percent": {"radius_to_the_nearest_nucleus_A": 2.1, "that_atom's_first_distance_from_a_boundary_A": 2}, "at_the_highest_stress": {"radius_to_the_nearest_nucleus_A": 2.2, "that_atom's_first_distance_from_a_boundary_A": 1}, "at_12_percent_not_fully_relaxed": {"radius_to_the_nearest_nucleus_A": 2.6, "that_atom's_first_distance_from_a_boundary_A": 1}}, "largest_sideways_slip_between_neighbours_A": {"at_the_highest_stress": 0.2, "at_12_percent_not_fully_relaxed": 1.2}}}, "result": {"strength_GPa": {"r²SCAN": 10.7, "PBEsol": 12.5, "RPBE": 7.8}, "change_from_the_clean_boundary_percent": {"r²SCAN": -38.9, "PBEsol": -32.5, "RPBE": -38.6}, "agreement": "The methods span 38% of the highest strength. In r²SCAN, PBEsol and RPBE it's weaker than the clean boundary."}, "structure": {"about": "The bicrystal at its highest stress, relaxed in r²SCAN, in Cartesian Å. Its boundaries began near 0.5 and 0.0 of its height.", "cell": [[3.583, 0.0, 0.0], [0.0, 5.665, 0.0], [0.0, 0.0, 25.937]], "atoms": ["Cu 2.68 4.92 0.76", "Cu 0.89 0.86 0.08", "Cu 0.89 3.19 1.31", "Cu 2.68 1.50 1.90", "Cu 0.88 5.48 2.48", "Cu 2.68 3.78 3.09", "Cu 0.88 2.10 3.69", "Cu 2.67 0.42 4.32", "Cu 0.88 4.41 4.91", "Cu 2.67 2.73 5.50", "Cu 0.88 1.04 6.11", "Cu 2.67 5.02 6.71", "Cu 0.88 3.34 7.32", "Cu 2.67 1.65 7.92", "Cu 0.88 5.63 8.55", "Cu 2.67 3.97 9.09", "Cu 0.88 2.24 9.69", "Cu 2.68 0.52 10.36", "Cu 0.89 4.53 11.01", "Cu 0.91 0.76 13.73", "Cu 2.70 4.81 13.05", "Cu 2.70 2.49 14.28", "Cu 0.91 4.18 14.87", "Cu 2.70 0.19 15.45", "Cu 0.91 1.89 16.06", "Cu 2.70 3.57 16.66", "Cu 0.91 5.26 17.29", "Cu 2.70 1.27 17.87", "Cu 0.91 2.95 18.47", "Cu 2.71 4.63 19.08", "Cu 0.91 0.65 19.68", "Cu 2.71 2.34 20.29", "Cu 0.91 4.03 20.89", "Cu 2.70 0.04 21.52", "Cu 0.91 1.70 22.06", "Cu 2.71 3.43 22.66", "Cu 0.91 5.16 23.33", "Cu 2.70 1.14 23.98", "Se 2.68 2.75 11.64", "Se 0.91 2.92 24.61"]}, "run_times": ["r²SCAN stresses of the perfect crystal, for its lattice, in VASP (1 atoms): 138 s on 16 vCPUs (AMD EPYC).", "PBEsol stresses of the perfect crystal, for its lattice, in VASP (1 atoms): 50 s on 16 vCPUs (AMD EPYC).", "RPBE stresses of the perfect crystal, for its lattice, in VASP (1 atoms): 86 s on 16 vCPUs (AMD EPYC).", "r²SCAN relaxation in VASP, 18 runs (40 atoms): 963 to 6,742 s each on 32 vCPUs (AMD EPYC, Intel Xeon).", "PBEsol relaxation in VASP, 17 runs (40 atoms): 345 to 6,182 s each on 32 vCPUs (AMD EPYC, Intel Xeon).", "RPBE relaxation in VASP, 18 runs (40 atoms): 420 to 2,500 s each on 32 vCPUs (AMD EPYC, Intel Xeon)."]}